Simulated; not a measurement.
{"property": "nucleation of a metal on a surface: a small cluster", "metal": "Ir", "atoms": 2, "substrate": "Si(100)-(2×1), with one Cl on each dimer atom", "series": ["Ir clusters on Si(100)-(2×1), with one Cl on each dimer atom, by the number of atoms", "Clusters of 2 atoms on Si(100)-(2×1), with one Cl on each dimer atom, by the metal", "Clusters of 2 Ir atoms, by the substrate"], "slab": "The slab was cut from the bulk crystal, with 7 atomic layers and an H-capped back. The lowest 2 layers and their H are held. Its cell has 80 atoms.", "method": "Plane-wave PAW DFT, with a dipole correction, a 2×2 k-mesh shifted off Γ and 0.03 eV of Gaussian smearing, from which the energies are extrapolated to none. r²SCAN+rVV10 (cutoff 570 eV) chose the structures. PBEsol (510 eV) and rev-vdW-DF2 (510 eV) relaxed those again wherever they give a value, with no wider search. All are on r²SCAN+rVV10's lattice. HSE06+D3(BJ) (510 eV) gives single points on r²SCAN+rVV10's structures. In the DFT code each final energy had a search for lower electronic states with collinear spins, which doesn't try every magnetic order. There is no spin–orbit, zero-point or thermal term, and no vibrations were calculated. The free atom is in each method's lowest state, which needn't be the real atom's.", "search": "The learned potentials PET-MAD-S v1.6.0 and PET-OMat-S v1.0.0 (with D3) and a third one relaxed 486 random, grown and altered starts, some of them as deep as the lone adatom, and any that split or came within 4.3 Å of its periodic image was dropped. r²SCAN+rVV10 at 450 eV on a 1×1 k-mesh shifted off Γ began to relax 12 of their low structures, and went on with 4, of which 2 had the full settings. A potential also chose some of the relaxations' steps, but every structure here ends on DFT's own forces (at most 0.06 eV/Å, or 0.08 in the other relaxed methods).", "definitions": "On the learned potentials most of this metal's clusters break bonds of this surface, so flat and heaped ones aren't compared. The energies are of the lowest structure that was met by relaxing clusters onto the surface, and include any reaction, so the binding against free atoms is only a lower bound. A positive binding is a gain.", "known_errors": "This method missed our own marks against measurements. In r²SCAN+rVV10, dimers' binding on metals had a median error of 47% (0.09 eV; always guessing the measured median gives 34%), too strong in 6 of 14, with the right sign in 10 of 11 changes over 0.1 eV. Lone atoms' binding, nearly all on metals, had a median error of 26% (0.53 eV; always guessing the measured median gives 15%), too strong in 21 of 26, with the right sign in 48 of 62 changes over 0.1 eV. Whether the flat cluster of six is the lower gave the observed wetting in 50 of 59 pairs, and wrongly said 'wets' in 9 and 'does not wet' in 0, while guessing that metals alone are wetted gets 50. No nitride, silica or passivated face was among these. A search of twice the effort from another seed, on 5 random pairs of this sort, ended over 0.1 eV lower for 3 of 10 structures and as much higher for 1 (by at most 0.6 eV, or 4% of that one's binding against free atoms).", "doubts": ["Some of these results are doubtful; see the notes after them."], "energies_eV": {"binding per atom, against lone adatoms": {"r²SCAN+rVV10": 0.75, "PBEsol": 0.73, "rev-vdW-DF2": 0.75, "HSE06+D3(BJ)": 0.82}, "energy per atom over the bulk metal": {"r²SCAN+rVV10": 0.9, "PBEsol": 0.62, "rev-vdW-DF2": 0.92}, "binding per atom, against free atoms": {"r²SCAN+rVV10": 6.67, "PBEsol": 7.75, "rev-vdW-DF2": 6.79, "HSE06+D3(BJ)": 6.48}}, "agreement_on_the_sign": {"binding per atom, against lone adatoms": "all 4 methods agree"}, "structures_in_r²SCAN+rVV10": {"surface_cell_ang": [[10.87, 0.0], [0.0, 10.87]], "lowest": {"shape": "a line", "distances_between_neighbours_ang": [3.12], "each_atom's_nearest_in_the_slab_ang": ["Si 2.25, Si 2.50, Si 2.50, Si 2.51, Si 2.52, Si 2.52", "Si 2.24, Si 2.36, Si 2.36, Si 2.37"], "heights_over_the_clean_slab's_highest_atom_but_H_ang": [-3.09, -3.12], "slab_bonds_parted": {"Si–Si": 3}, "largest_move_of_a_slab_atom_but_H_ang": 1.49, "bader_charge_e": -3.35, "atoms'_Hirshfeld_moments_muB": [0.0, 0.0], "moment_of_the_cell_muB": 0.0, "highest_filled_and_lowest_empty_level_on_the_mesh_from_the_vacuum_eV": [-5.65, -5.08], "binding_within_the_cluster_lifted_off_and_frozen_eV": 1.62, "binding_of_that_frozen_cluster_to_the_slab_eV": 11.73, "distance_to_its_periodic_image_ang": 8.9, "atoms_from_its_middle_ang": ["Ir -1.10 1.10 0.01", "Ir 1.10 -1.10 -0.01"], "nearest_slab_atoms_ang": ["Si -0.01 -0.03 1.62", "Si 2.14 1.01 -0.08", "Si -1.02 -2.14 -0.08", "Si 2.63 -2.62 0.99", "Si 0.65 2.27 -1.34", "Si -2.27 -0.65 -1.34", "Si -2.64 2.65 1.26", "Si -3.61 0.85 -0.03", "Si -0.85 3.61 -0.03", "Si 0.57 -3.31 -1.43", "Si 3.32 -0.57 -1.43", "Si -0.82 0.82 -2.65", "Si 1.88 -1.88 -2.79"]}}, "states_in_HSE06+D3(BJ)": {"lowest": {"moment_of_the_cell_muB": 0.0, "highest_filled_and_lowest_empty_level_on_the_mesh_from_the_vacuum_eV": [-5.88, -5.01]}, "clean slab": {"band_edges_from_the_vacuum_on_a_2x2_mesh_through_Gamma_eV": [-6.49, -4.8]}}, "lone_adatom": {"binding_against_the_free_atom_eV": {"r²SCAN+rVV10": 5.93, "PBEsol": 7.02, "rev-vdW-DF2": 6.04, "HSE06+D3(BJ)": 5.66}, "in_r²SCAN+rVV10": {"each_atom's_nearest_in_the_slab_ang": ["Si 2.32, Si 2.36, Si 2.36, Si 2.45, Si 2.45, Si 2.50"], "heights_over_the_clean_slab's_highest_atom_but_H_ang": [-3.44], "largest_move_of_a_slab_atom_but_H_ang": 0.21, "bader_charge_e": -1.56, "atoms'_Hirshfeld_moments_muB": [0.0], "moment_of_the_cell_muB": 0.0, "work_function_eV": 5.56}}, "free_atom's_unpaired_electrons": {"r²SCAN+rVV10": 3.0, "PBEsol": 3.0, "rev-vdW-DF2": 3.0, "HSE06+D3(BJ)": 3.0}, "bulk_metal_cohesive_energy_eV": {"r²SCAN+rVV10": 7.58, "PBEsol": 8.38, "rev-vdW-DF2": 7.71}, "clean_slab_in_r²SCAN+rVV10": {"band_edges_from_the_vacuum_on_a_2x2_mesh_through_Gamma_eV": [-6.15, -4.9]}, "notes_on_the_results": {"doubts": ["The lone adatom lies 3.4 Å below the slab's highest atom but H, and so in the surface or a hollow of it.", "An atom of the lowest cluster lies 3.1 Å below the slab's highest atom but H, and so in the surface or a hollow of it.", "The cluster that the energies use lies wholly beneath the slab's top layer, so they say nothing of how the metal binds to this surface or wets it.", "On the learned potentials, bonds of the slab parted under 91% of the clusters of four that were let down on it. Such structures are many, so a lower one may well have been missed, for the lone adatom too."]}, "run_times": ["relaxations with a learned potential, and not DFT, 3 runs (81 to 82 atoms): 6 to 16 s each on one shared H100.", "search for a cluster's structures on the learned potential PET-MAD-S v1.6.0, 2 runs (81 to 82 atoms): 385 to 657 s each on 8 vCPUs (AMD EPYC, Intel Xeon).", "search for a cluster's structures on the learned potential PET-OMat-S v1.0.0, 2 runs (81 to 82 atoms): 296 to 725 s each on 8 vCPUs (AMD EPYC, Intel Xeon).", "r²SCAN+rVV10 points of a first look at a cluster, in the DFT code, 12 runs (81 to 82 atoms): 71 to 246 s each on 8 vCPUs (AMD EPYC, AMD EPYC 9755, Intel Xeon).", "r²SCAN+rVV10 points of a first look at a cluster (first steps chosen on PET-MAD-S v1.6.0, corrected to them), in the DFT code, 4 runs (81 to 82 atoms): 86 to 181 s each on 8 vCPUs (AMD EPYC).", "r²SCAN+rVV10 points of a first look at a cluster (first steps chosen on PET-OMat-S v1.0.0, corrected to them), in the DFT code, 4 runs (81 to 82 atoms): 145 to 382 s each on 8 vCPUs (AMD EPYC 9755, Intel Xeon).", "r²SCAN+rVV10 points that relax a cluster, in the DFT code, 2 runs (81 to 82 atoms): 63 to 77 s each on 8 vCPUs (AMD EPYC 9755, Intel Xeon).", "r²SCAN+rVV10 points that relax a cluster (first steps chosen on PET-MAD-S v1.6.0, corrected to them), in the DFT code, 3 runs (81 to 82 atoms): 25 to 92 s each on 8 vCPUs (AMD EPYC, AMD EPYC 9755).", "r²SCAN+rVV10 points that relax a cluster, with the search for lower states, in the DFT code (82 atoms): 285 s on 16 vCPUs (Intel Xeon).", "search for a cluster's structures at the lone adatom's depth, on the learned potential PET-MAD-S v1.6.0 (82 atoms): 69 s on 16 vCPUs (AMD EPYC).", "search for a cluster's structures at the lone adatom's depth, on the learned potential PET-OMat-S v1.0.0 (82 atoms): 76 s on 16 vCPUs (AMD EPYC).", "r²SCAN+rVV10 points that relax a cluster (first steps chosen on PET-OMat-S v1.0.0, corrected to them), in the DFT code (82 atoms): 108 s on 8 vCPUs (Intel Xeon).", "r²SCAN+rVV10 points that relax a cluster, with the search for lower states (first steps chosen on PET-OMat-S v1.0.0, corrected to them), in the DFT code (82 atoms): 459 s on 16 vCPUs (Intel Xeon).", "PBEsol points that relax a cluster, with the search for lower states (first steps chosen on PET-OMat-S v1.0.0, corrected to them), in the DFT code (82 atoms): 161 s on 16 vCPUs (Intel Xeon).", "rev-vdW-DF2 points that relax a cluster, with the search for lower states (first steps chosen on PET-OMat-S v1.0.0, corrected to them), in the DFT code (82 atoms): 223 s on 16 vCPUs (Intel Xeon).", "HSE06+D3(BJ) single point of a cluster on its slab, with the search for lower states, in the DFT code (82 atoms): 53 s on one H100.", "r²SCAN+rVV10 single points of a cluster lifted off its slab, with the search for lower states, in the DFT code (2 atoms): 268 s on 8 vCPUs (AMD EPYC).", "r²SCAN+rVV10 relaxation of a clean slab (80 atoms): 126 s on 16 vCPUs (Intel Xeon).", "test of whether clusters break a slab's bonds, on the learned potential PET-MAD-S v1.6.0 (84 atoms): 188 s on 4 vCPUs (Intel Xeon).", "test of whether clusters break a slab's bonds, on the learned potential PET-OMat-S v1.0.0 (84 atoms): 165 s on 4 vCPUs (Intel Xeon).", "drawing of a cluster's random starts, 5 runs (81 to 83 atoms): 2 to 3 s each on 4 vCPUs (AMD EPYC, Intel Xeon).", "r²SCAN+rVV10 points that relax a cluster, with the search for lower states (first steps chosen on PET-MAD-S v1.6.0, corrected to them), in the DFT code (81 atoms): 2,193 s on 16 vCPUs (Intel Xeon).", "PBEsol relaxation of a clean slab, 2 runs (80 atoms): 32 to 196 s each on 16 vCPUs (Intel Xeon, Intel Xeon 6975P-C).", "PBEsol points that relax a cluster, with the search for lower states (first steps chosen on PET-MAD-S v1.6.0, corrected to them), in the DFT code (81 atoms): 93 s on 16 vCPUs (AMD EPYC).", "rev-vdW-DF2 relaxation of a clean slab, 2 runs (80 atoms): 44 to 143 s each on 16 vCPUs (AMD EPYC 9755, Intel Xeon).", "rev-vdW-DF2 points that relax a cluster, with the search for lower states (first steps chosen on PET-MAD-S v1.6.0, corrected to them), in the DFT code (81 atoms): 350 s on 16 vCPUs (Intel Xeon Platinum 8259CL).", "HSE06+D3(BJ) single point of a cluster on its slab, with the search for lower states, in the DFT code (81 atoms): 990 s on 32 vCPUs (AMD EPYC 9755).", "r²SCAN+rVV10 single point of a clean slab, with the search for lower states, in the DFT code (80 atoms): 72 s on 16 vCPUs (AMD EPYC).", "r²SCAN+rVV10 states of a free atom in the DFT code (1 atoms): 242 s on 8 vCPUs (AMD EPYC).", "r²SCAN+rVV10 relaxation of a bulk metal in the DFT code (1 atoms): 12 s on 8 vCPUs (AMD EPYC).", "r²SCAN+rVV10 single point of a clean slab, for its band edges, in the DFT code (80 atoms): 20 s on 32 vCPUs (AMD EPYC).", "PBEsol single point of a clean slab, with the search for lower states, in the DFT code (80 atoms): 74 s on 16 vCPUs (Intel Xeon).", "PBEsol states of a free atom in the DFT code (1 atoms): 33 s on 8 vCPUs (AMD EPYC).", "PBEsol relaxation of a bulk metal in the DFT code (1 atoms): 8 s on 8 vCPUs (AMD EPYC).", "rev-vdW-DF2 single point of a clean slab, with the search for lower states, in the DFT code (80 atoms): 73 s on 16 vCPUs (AMD EPYC).", "rev-vdW-DF2 states of a free atom in the DFT code (1 atoms): 81 s on 8 vCPUs (AMD EPYC).", "rev-vdW-DF2 relaxation of a bulk metal in the DFT code (1 atoms): 10 s on 8 vCPUs (AMD EPYC).", "HSE06+D3(BJ) single point of a clean slab, with the search for lower states, in the DFT code (80 atoms): 301 s on 32 vCPUs (AMD EPYC).", "HSE06+D3(BJ) states of a free atom in the DFT code (1 atoms): 86 s on 8 vCPUs (AMD EPYC).", "HSE06+D3(BJ) single point of a clean slab, for its band edges, in the DFT code (80 atoms): 39 s on 32 vCPUs (AMD EPYC 9755)."]}